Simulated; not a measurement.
{"material": "Pnma LaYO₃(110) on Pnnm FeAs₂(001)", "family": "junctions of semiconductors and insulators", "design": {"substrate": "FeAs2", "film": "LaYO3", "fit": 1}, "method": "One abrupt interface between two stoichiometric slabs in vacuum, at 0 K, with the film strained to the substrate. Indices are on the axes of each space group's standard setting. Each crystal was relaxed beforehand in r²SCAN+rVV10 in VASP. The learned potential PET-MAD ranked its faces and endings, and with D3 chose the arrangement, and but for magnetic metals and some other magnets set the film's thinning and inner displacements and each slab's far face, which DFT holds as they are. r²SCAN+rVV10 in our DFT code (PAW, 480 eV, dipole correction) relaxed up to 6 Å on each side of the interface, and the same atoms of each slab alone, for up to three pairs of endings. The values are those of the pair with the highest work of separation less the cost of its two cuts, which is the potential's less what the bare slabs gain in DFT. Band edges are those of the unstrained bulk crystals in HSE06, plus any spin–orbit shift from r²SCAN in VASP, lined up by the atoms' potentials in each slab's middle, and followed to the interface along any field there.", "check_against_measurements": {"summary": "The valence offsets were compared with published measurements on 103 pairs, whatever face was measured, and the conduction offsets on 40, many of them derived from measured gaps. They were 0.91 and 0.93 eV off (root mean square). Half of the valence offsets were within 0.38 eV, but 19 missed by over 1 eV, and the worst by 3.9 eV. Sorted afterwards, those with a face that is said to be made neutral by a partly filled plane, or with a warning of a field, did no better than predicting no change, and those with a gap of over 6 eV were about 1.2 eV off. The work and the dipole are unchecked. About a fifth of the library was added after this comparison: most of its magnets, ordered alloys and semimetals, every crystal of over 24 atoms, and those with Pr, Nd or a noble gas.", "properties": {"valence offset": {"bar": "missed, with a mean error in a change of 0.92 eV, against a bar of 0.35 and 1.76 for predicting no change", "least_change_taken_as_resolved": "0.95 eV"}, "conduction offset": {"bar": "missed, with a mean error in a change of 0.70 eV, against a bar of 0.35 and 1.42 for predicting no change", "least_change_taken_as_resolved": "0.95 eV"}}}, "warnings": ["FeAs₂ is taken to have no magnetic order, and so has no spin here, whether or not r²SCAN would give it a moment.", "Nothing tests how far the two crystals would react in time, or whether this interface could be grown. Other faces, endings or oxygen contents can give very different values."], "caution": "Some of these results are doubtful; see the notes after them.", "substrate": {"formula": "FeAs2", "space_group": "Pnnm", "lattice_lengths_A": [5.241, 5.952, 2.864], "face": "(001)", "cells_in_the_ending": 1, "outer_planes_before_relaxing": "FeAs₂, FeAs₂ at 1.4 Å, FeAs₂ at 2.9 Å", "on_the_relaxed_bare_face": "each element's outermost atom lies at a depth of 0.0 Å for As and 0.1 Å for Fe", "hse06_gap_eV": 1.32, "r2scan_rvv10_gap_without_spin_orbit_coupling_eV": 0.52, "spin_orbit_coupling_included": true, "bare_ionisation_energy_eV": 5.23, "bare_electron_affinity_eV": 3.9}, "film": {"formula": "LaYO3", "space_group": "Pnma", "lattice_lengths_A": [6.075, 8.487, 5.868], "face": "(110)", "cells_in_the_ending": 1, "outer_planes_before_relaxing": "La, O₂ at 0.4 Å, O at 0.9 Å, Y₂ at 1.5 Å (the cut goes through a plane of LaO₃, and leaves it partly filled, with O₂)", "on_the_relaxed_bare_face": "each element's outermost atom lies at a depth of 0.0 Å for La, 0.2 Å for O and 1.3 Å for Y", "note": "The lattice lengths are the unstrained crystal's, and the bare levels the strained film's.", "hse06_gap_eV": 6.36, "r2scan_rvv10_gap_without_spin_orbit_coupling_eV": 4.99, "spin_orbit_coupling_included": true, "bare_ionisation_energy_eV": 5.38, "bare_electron_affinity_eV": -0.98}, "fit": "1 cell of LaYO₃(110) on 2 of FeAs₂(001), with [001] along [010], in 62.4 Å² and 176 atoms; the film is strained by +1.4% and +0.4% in the plane and −0.6% along its normal", "values": {"valence_offset_eV": -2.76, "conduction_offset_eV": 2.27, "work_of_separation_J_per_m2": 1.56, "shortest_distance_across_A": 1.83, "interface_dipole_eV": -2.61, "alignment": "straddling (type I), with the lower conduction edge in FeAs₂ and the higher valence edge in FeAs₂"}, "standard_errors": {}, "definitions": {"valence_offset_eV": "The film's valence edge less the substrate's.", "conduction_offset_eV": "The film's conduction edge less the substrate's.", "work_of_separation_J_per_m2": "The energy to part the interface into two relaxed slabs, with the film still strained.", "shortest_distance_across_A": "The shortest distance between an atom of the substrate and one of the film.", "interface_dipole_eV": "How far joining raises the film's levels against the substrate's, from where a common vacuum level puts them."}, "search": ["the learned potential PET-MAD, with D3's dispersion, relaxed 32 placings, and has a work of separation of 1.56 J/m² for this one", "FeAs₂ ends, before relaxing and in one cell of its face, in FeAs₂, FeAs₂ at 1.4 Å, FeAs₂ at 2.9 Å", "LaYO₃ ends, before relaxing and in one cell of its face, in La, O₂ at 0.4 Å, O at 0.9 Å, Y₂ at 1.5 Å (the cut goes through a plane of LaO₃, and leaves it partly filled, with O₂)"], "other_endings": [], "bonding": "shortest distance across 1.83 Å (O–Fe, the film's atom first); contacts within 1.17 times their covalent radii and 0.7 Å of both atoms' shortest: O–Fe 3.2 per nm² at 1.83–1.86 Å, O–As 1.6 per nm² at 1.88 Å, Y–As 4.8 per nm² at 2.85–3.46 Å, La–As 3.2 per nm² at 3.03–3.24 Å", "structure": {"cell_A": [[0.0, 5.952, 0.0], [-10.482, 0.0, 0.0], [0.0, 0.0, 56.0]], "symbols": "Fe As As Fe As As Fe As As Fe As As Fe As As Fe As As Fe As As Fe As As Fe As As Fe As As Fe As As Fe As As Fe As As Fe As As Fe As As Fe As As Fe As As Fe As As Fe As As Fe As As Fe As As Fe As As Fe As As Fe As As Fe As As Fe As As Fe As As Fe As As Fe As As Fe As As Fe As As Fe As As La O O O Y Y O O La O O La O O Y Y O O La O O La O O Y Y O O La O O La O O Y Y O O La O O La O O Y Y O O La O O La O O Y Y O O La O O La O O Y Y O O La O O La O O Y Y O O O La", "substrate_atoms": 96, "positions_from_the_learned_potential_A": [[-2.62, 2.98, 6.94], [-3.52, 5.07, 6.81], [-1.72, 0.88, 6.81], [-5.24, 0.0, 8.17], [-0.93, 3.8, 8.16], [-4.31, 2.15, 8.16], [-2.62, 2.98, 9.66], [-3.55, 5.13, 9.63], [-1.69, 0.82, 9.63], [-5.24, 0.0, 11.06], [-0.94, 3.79, 11.05], [-4.3, 2.16, 11.05], [-2.62, 2.98, 12.48], [-3.56, 5.13, 12.48], [-1.69, 0.82, 12.48], [-5.24, 0.0, 13.91], [-0.94, 3.79, 13.91], [-4.31, 2.16, 13.91], [-2.62, 2.98, 15.35], [-3.56, 5.13, 15.35], [-1.69, 0.82, 15.35], [-5.24, 0.0, 16.78], [-0.94, 3.79, 16.78], [-4.31, 2.16, 16.78], [-2.62, 2.98, 18.21], [-3.56, 5.13, 18.21], [-1.69, 0.82, 18.21], [-5.24, 0.0, 19.64], [-0.94, 3.79, 19.64], [-4.31, 2.16, 19.64], [-2.62, 2.98, 21.07], [-3.56, 5.13, 21.07], [-1.69, 0.82, 21.07], [-5.24, 0.0, 22.51], [-0.94, 3.79, 22.51], [-4.31, 2.16, 22.51], [-2.62, 2.98, 23.91], [-3.56, 5.15, 23.93], [-1.68, 0.81, 23.93], [-5.24, 0.0, 25.33], [-0.94, 3.79, 25.36], [-4.3, 2.17, 25.33], [-2.62, 2.97, 26.72], [-3.6, 5.13, 26.81], [-1.67, 0.81, 26.84], [-5.24, 0.04, 28.15], [-0.85, 3.67, 28.21], [-4.26, 2.21, 28.19], [-7.86, 2.98, 6.94], [-8.76, 5.07, 6.81], [-6.96, 0.88, 6.81], [-10.48, 0.0, 8.17], [-6.17, 3.8, 8.16], [-9.55, 2.15, 8.16], [-7.86, 2.98, 9.66], [-8.79, 5.13, 9.63], [-6.93, 0.82, 9.63], [-10.48, 0.0, 11.06], [-6.18, 3.79, 11.05], [-9.54, 2.16, 11.05], [-7.86, 2.98, 12.48], [-8.8, 5.13, 12.48], [-6.93, 0.82, 12.48], [0.0, 0.0, 13.91], [-6.18, 3.79, 13.91], [-9.55, 2.16, 13.91], [-7.86, 2.98, 15.35], [-8.8, 5.13, 15.35], [-6.93, 0.82, 15.35], [0.0, 0.0, 16.78], [-6.18, 3.79, 16.78], [-9.55, 2.16, 16.78], [-7.86, 2.98, 18.21], [-8.8, 5.13, 18.21], [-6.93, 0.82, 18.21], [0.0, 0.0, 19.64], [-6.18, 3.79, 19.64], [-9.55, 2.16, 19.64], [-7.86, 2.98, 21.07], [-8.8, 5.13, 21.07], [-6.93, 0.82, 21.07], [0.0, 0.0, 22.51], [-6.18, 3.79, 22.51], [-9.55, 2.16, 22.51], [-7.87, 2.97, 23.93], [-8.8, 5.14, 23.96], [-6.92, 0.81, 23.95], [-0.0, 5.94, 25.35], [-6.19, 3.8, 25.38], [-9.55, 2.14, 25.35], [-7.87, 2.95, 26.78], [-8.85, 5.11, 26.92], [-6.92, 0.79, 26.88], [-0.07, 5.95, 28.25], [-6.19, 3.75, 28.29], [-9.52, 2.06, 28.16], [-1.85, 2.02, 49.19], [-10.3, 3.0, 48.89], [-1.52, 5.82, 48.79], [-4.03, 1.26, 48.51], [-3.47, 5.2, 47.83], [-8.7, 2.08, 47.79], [-2.25, 3.28, 47.29], [-5.25, 4.26, 46.96], [-0.19, 4.79, 47.06], [-7.08, 1.09, 46.66], [-8.5, 3.79, 46.59], [-4.92, 2.05, 46.5], [-10.13, 1.19, 46.47], [-2.76, 0.18, 46.05], [-1.59, 2.02, 45.43], [-6.87, 5.06, 45.61], [-0.45, 3.83, 44.89], [-3.53, 2.78, 44.54], [-8.67, 2.12, 44.47], [-5.31, 0.17, 44.31], [-6.63, 3.25, 44.19], [-3.23, 5.07, 44.0], [-8.36, 5.78, 43.97], [-1.03, 0.86, 43.66], [-10.32, 5.0, 43.05], [-5.08, 2.02, 43.05], [-9.14, 3.19, 42.44], [-1.79, 4.22, 42.12], [-6.98, 4.91, 42.06], [-3.51, 0.88, 41.88], [-4.87, 3.85, 41.76], [-1.42, 1.93, 41.59], [-6.6, 1.25, 41.52], [-9.73, 0.2, 41.2], [-8.55, 2.02, 40.6], [-3.31, 5.0, 40.59], [-7.37, 3.84, 39.98], [-0.02, 2.8, 39.67], [-5.2, 2.11, 39.6], [-1.74, 0.19, 39.43], [-3.1, 3.16, 39.31], [-10.11, 5.09, 39.13], [-4.83, 5.77, 39.07], [-7.96, 0.86, 38.75], [-6.77, 5.0, 38.14], [-1.53, 2.02, 38.14], [-5.59, 3.19, 37.53], [-8.72, 4.22, 37.21], [-3.43, 4.91, 37.15], [-10.44, 0.88, 36.97], [-1.32, 3.85, 36.85], [-8.35, 1.93, 36.68], [-3.05, 1.25, 36.61], [-6.18, 0.2, 36.29], [-5.0, 2.02, 35.69], [-10.24, 5.0, 35.68], [-3.65, 3.68, 35.0], [-6.93, 2.82, 34.72], [-1.51, 2.08, 34.64], [-8.75, 0.28, 34.52], [-9.98, 3.1, 34.63], [-6.7, 5.16, 34.21], [-1.34, 5.71, 34.23], [-4.63, 0.73, 33.89], [-3.29, 5.04, 33.32], [-8.51, 2.16, 33.17], [-1.96, 3.78, 31.96], [-5.21, 4.26, 32.16], [-10.43, 5.2, 32.24], [-7.04, 0.83, 32.1], [-8.33, 4.12, 32.11], [-4.89, 1.86, 31.79], [-10.46, 1.57, 32.31], [-2.8, 0.63, 31.71], [-1.36, 1.99, 30.7], [-6.79, 5.03, 30.82], [-0.69, 5.92, 30.04], [-3.54, 2.61, 29.87], [-5.08, 0.19, 30.01], [-2.98, 4.97, 29.91]], "relaxed_positions_A": [[-2.62, 2.98, 6.94], [-3.52, 5.07, 6.81], [-1.72, 0.88, 6.81], [-5.24, 0.0, 8.17], [-0.93, 3.8, 8.16], [-4.31, 2.15, 8.16], [-2.62, 2.98, 9.66], [-3.55, 5.13, 9.63], [-1.69, 0.82, 9.63], [-5.24, 0.0, 11.06], [-0.94, 3.79, 11.05], [-4.3, 2.16, 11.05], [-2.62, 2.98, 12.48], [-3.56, 5.13, 12.48], [-1.69, 0.82, 12.48], [-5.24, 0.0, 13.91], [-0.94, 3.79, 13.91], [-4.31, 2.16, 13.91], [-2.62, 2.98, 15.35], [-3.56, 5.13, 15.35], [-1.69, 0.82, 15.35], [-5.24, 0.0, 16.78], [-0.94, 3.79, 16.78], [-4.31, 2.16, 16.78], [-2.62, 2.98, 18.21], [-3.56, 5.13, 18.21], [-1.69, 0.82, 18.21], [-5.24, 0.0, 19.64], [-0.94, 3.79, 19.64], [-4.31, 2.16, 19.64], [-2.62, 2.98, 21.07], [-3.56, 5.13, 21.07], [-1.69, 0.82, 21.07], [-5.24, 0.0, 22.51], [-0.94, 3.79, 22.51], [-4.31, 2.16, 22.51], [-2.62, 2.98, 23.92], [-3.56, 5.14, 23.92], [-1.68, 0.82, 23.93], [-5.25, 0.0, 25.35], [-0.94, 3.8, 25.36], [-4.31, 2.17, 25.33], [-2.62, 2.97, 26.72], [-3.63, 5.12, 26.81], [-1.68, 0.82, 26.83], [-5.24, 0.09, 28.18], [-0.86, 3.67, 28.24], [-4.21, 2.23, 28.21], [-7.86, 2.98, 6.94], [-8.76, 5.07, 6.81], [-6.96, 0.88, 6.81], [-10.48, 0.0, 8.17], [-6.17, 3.8, 8.16], [-9.55, 2.15, 8.16], [-7.86, 2.98, 9.66], [-8.79, 5.13, 9.63], [-6.93, 0.82, 9.63], [-10.48, 0.0, 11.06], [-6.18, 3.79, 11.05], [-9.54, 2.16, 11.05], [-7.86, 2.98, 12.48], [-8.8, 5.13, 12.48], [-6.93, 0.82, 12.48], [0.0, 0.0, 13.91], [-6.18, 3.79, 13.91], [-9.55, 2.16, 13.91], [-7.86, 2.98, 15.35], [-8.8, 5.13, 15.35], [-6.93, 0.82, 15.35], [0.0, 0.0, 16.78], [-6.18, 3.79, 16.78], [-9.55, 2.16, 16.78], [-7.86, 2.98, 18.21], [-8.8, 5.13, 18.21], [-6.93, 0.82, 18.21], [0.0, 0.0, 19.64], [-6.18, 3.79, 19.64], [-9.55, 2.16, 19.64], [-7.86, 2.98, 21.07], [-8.8, 5.13, 21.07], [-6.93, 0.82, 21.07], [0.0, 0.0, 22.51], [-6.18, 3.79, 22.51], [-9.55, 2.16, 22.51], [-7.87, 2.97, 23.94], [-8.8, 5.13, 23.95], [-6.93, 0.82, 23.93], [0.0, 5.95, 25.38], [-6.19, 3.79, 25.39], [-9.55, 2.16, 25.35], [-7.85, 2.95, 26.82], [-8.84, 5.12, 26.9], [-6.91, 0.8, 26.82], [-0.07, 5.95, 28.29], [-6.19, 3.73, 28.4], [-9.51, 2.08, 28.17], [-1.85, 2.04, 49.23], [-10.3, 3.02, 48.93], [-1.51, 5.84, 48.83], [-4.03, 1.28, 48.55], [-3.47, 5.22, 47.87], [-8.7, 2.1, 47.84], [-2.24, 3.3, 47.34], [-5.25, 4.28, 47.0], [-0.19, 4.81, 47.11], [-7.08, 1.11, 46.7], [-8.5, 3.81, 46.63], [-4.91, 2.07, 46.55], [-10.13, 1.2, 46.51], [-2.76, 0.19, 46.09], [-1.59, 2.04, 45.48], [-6.87, 5.08, 45.66], [-0.45, 3.85, 44.93], [-3.53, 2.79, 44.58], [-8.67, 2.14, 44.52], [-5.31, 0.19, 44.35], [-6.63, 3.26, 44.24], [-3.23, 5.09, 44.05], [-8.36, 5.8, 44.01], [-1.02, 0.88, 43.71], [-10.32, 5.02, 43.09], [-5.08, 2.04, 43.09], [-9.14, 3.21, 42.48], [-1.79, 4.24, 42.16], [-6.98, 4.93, 42.1], [-3.51, 0.9, 41.93], [-4.87, 3.87, 41.8], [-1.41, 1.95, 41.63], [-6.6, 1.27, 41.57], [-9.73, 0.22, 41.25], [-8.55, 2.04, 40.64], [-3.31, 5.02, 40.64], [-7.36, 3.86, 40.03], [-0.01, 2.81, 39.71], [-5.2, 2.13, 39.65], [-1.74, 0.21, 39.47], [-3.1, 3.18, 39.35], [-10.11, 5.11, 39.17], [-4.82, 5.79, 39.11], [-7.96, 0.88, 38.8], [-6.77, 5.02, 38.18], [-1.53, 2.04, 38.18], [-5.59, 3.21, 37.57], [-8.72, 4.24, 37.25], [-3.43, 4.93, 37.19], [-10.44, 0.9, 37.02], [-1.32, 3.87, 36.89], [-8.34, 1.95, 36.72], [-3.04, 1.27, 36.66], [-6.18, 0.22, 36.34], [-5.0, 2.04, 35.73], [-10.24, 5.02, 35.73], [-3.67, 3.7, 35.05], [-6.93, 2.84, 34.76], [-1.53, 2.11, 34.66], [-8.75, 0.3, 34.56], [-10.0, 3.16, 34.59], [-6.7, 5.18, 34.24], [-1.34, 5.73, 34.29], [-4.6, 0.76, 33.94], [-3.29, 5.05, 33.37], [-8.49, 2.17, 33.2], [-1.97, 3.71, 32.08], [-5.17, 4.27, 32.16], [-10.44, 5.17, 32.31], [-7.01, 0.84, 32.14], [-8.31, 4.15, 32.18], [-4.87, 1.86, 31.82], [-10.41, 1.54, 32.3], [-2.77, 0.58, 31.74], [-1.35, 1.96, 30.74], [-6.78, 5.03, 30.86], [-0.67, 5.88, 30.04], [-3.49, 2.57, 29.92], [-5.1, 0.23, 30.01], [-3.0, 4.92, 29.98]], "largest_force_eV_per_A": 0.027}, "notes_on_the_results": {"warnings": ["Alone, the slab of FeAs₂ has states deep in its gap, as a face that isn't fully reconstructed does. Its bare levels, the dipole and the work may therefore be far from a real surface's, and so may the line-up where the crystals hardly bond.", "LaYO₃'s bare levels, and so the dipole, are those of its partly filled plane, and may be far from a real surface's. So may the line-up, where the crystals hardly bond.", "The joined cell has next to no gap in r²SCAN, so the offsets depend on how the states there are filled.", "The joined cell has rearranged, moving an atom of O in LaYO₃ by 2.1 Å, and another search could end elsewhere."]}, "run_times": ["structure search with the learned potential PET-MAD and D3 (176 atoms): 388 s on 16 vCPUs (AMD EPYC).", "r²SCAN+rVV10 potentials and edges of a bulk crystal in our DFT code, 2 runs (6 to 20 atoms): 8 to 11 s each on 16 vCPUs (AMD EPYC).", "HSE06 band edges of a bulk crystal in our DFT code (6 atoms): 8 s on 16 vCPUs (AMD EPYC).", "HSE06 band edges of a bulk crystal in our DFT code (20 atoms): 29 s on 60 vCPUs (AMD EPYC).", "r²SCAN+rVV10 relaxation of a slab in our DFT code, 3 runs (80 to 176 atoms): 251 to 848 s each on 16 vCPUs (AMD EPYC, Intel Xeon).", "r²SCAN+rVV10 single point of a slab in our DFT code, 3 runs (80 to 176 atoms): 54 to 317 s each on 16 vCPUs (AMD EPYC, Intel Xeon)."]}